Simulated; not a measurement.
{"formula": "Al2MoO4(TeO3)2", "space_group": "Pnma", "property": "Bader charges", "method": {"name": "r²SCAN, with Bader's analysis of the density", "program": "our DFT code", "known_error": "In our tests on over 100 crystals, our DFT code's and VASP's mean charges of an element differed by 0.01 e in the median, and by about 0.3 e at most, in perchlorates, where our DFT code's match a calculation with all the electrons."}, "notes": ["Sites are numbered by element in the order of the structure's list, and are given only where an element's atoms differ by 0.05 e or more.", "A Bader charge is not an oxidation state: in a salt it's usually smaller, and in an alloy it also counts how the atoms share the space.", "Our own script averages the atoms' charges, and gives any maximum of the density on a bond between two like atoms of a non-metal or metalloid to those atoms.", "The values leave out spin–orbit coupling.", "The remaining notes are on the crystal's structure and ground state.", "In a wide-gap oxide of Ti, V, Nb, Ta, Mo or W, the gap in r²SCAN is typically 0 to 15% below the measured edge of absorption, by our tests."], "values": {"mean_charges_e": {"Al": 2.6, "Mo": 2.79, "Te": 2.47, "O": -1.29}, "charges_of_unlike_sites_e": {"O1": -1.44, "O2": -1.42, "O3": -1.42, "O4": -1.33, "O5": -0.94, "O6": -1.37, "O7": -1.35}, "mean_basin_volumes_Å3": {"Al": 3.2, "Mo": 9.3, "Te": 18.2, "O": 14.0}}, "structure": {"cell": {"a": 8.763, "b": 5.888, "c": 14.935}, "sites": [["Al", "8d", 0.0068, 0.0036, 0.1509], ["Mo", "4c", 0.3207, 0.25, 0.1665], ["Te", "4c", 0.2512, 0.25, 0.4922], ["Te", "4c", 0.3119, 0.25, 0.8205], ["O", "4c", 0.0956, 0.25, 0.7962], ["O", "4c", 0.1201, 0.25, 0.1071], ["O", "4c", 0.4005, 0.25, 0.5844], ["O", "4c", 0.4128, 0.25, 0.2786], ["O", "8d", 0.096, 0.522, 0.6132], ["O", "8d", 0.1602, 0.5106, 0.2372], ["O", "8d", 0.1604, 0.5138, 0.9261]], "relaxed_in": "r²SCAN", "starting_structure": "a guess, made by putting other elements into another crystal's structure, and relaxing or resizing it with learned potentials"}, "ground_state": {"method": "r²SCAN", "program": "our DFT code", "energy_above_hull_meV_per_atom": 0, "magnetic_order": "none"}, "run_times": {"this_property": ["Our DFT code, r²SCAN single point with Bader charges (60 atoms, 60 k-points): 24 s on 16 vCPUs (AMD EPYC)."]}}